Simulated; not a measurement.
{"series": "S at the Σ3 (111)[1-10] symmetric tilt boundary of bcc metals", "what_changes": "the host", "about": "These values are gathered from the members' own records, and the series may have further members that aren't given here. A pair of members is compared in the methods that have both. The methods disagree on it if two put it in opposite orders, each by more than any stated margin, and it's otherwise too close to tell if one is within that margin. Signs are counted likewise. A percentage is null where the mean size is within the margin. Agreement between methods doesn't show that they're right.", "quantities": [{"quantity": "segregation energy, in eV: the guest's lowest form at the boundary less its lowest in the bulk, so negative where it's bound", "methods_and_checks": ["r²SCAN relaxations, from a learned potential's search, with the other methods as single points on those structures, scaled to their own lattices. They're at 0 K, with one guest in a small periodic cell. In our tests on 14 cases in metals, twice the area moved the lowest segregation energy by 0.04 eV on average (6% of the mean size, and at most 0.20 eV), and the change in the work of separation by 0.05 eV on average (5% of the mean size, and at most 0.39 eV). Harder searches on other potentials found a form over 0.05 eV lower, in the bulk or at the boundary, in none of 40 random cases, and on the faces in 1 of 40. This sort missed its lab check, of segregation energies in metals. Differences between guests' enthalpies in one metal were off by 0.43 eV, or 139% of their measured size. The median of three of our higher-energy boundaries stood for a polycrystal. Ours is the lowest site's energy at 0 K, while a measurement is made hot, and averages over many sites."], "members": [{"member": "Mo", "note": "Some forms at the boundary were set aside, since their host stayed below the clean cell's energy without the guest. So that cell isn't its own lowest form.", "r²SCAN": -2.29, "PBEsol": -2.0, "RPBE": -2.0}, {"member": "W", "r²SCAN": -3.17, "PBEsol": -2.77, "RPBE": -2.67}], "agreement": {"margin": 0.05, "all methods": {"on_each_member's_sign": {"agree": 2, "disagree": 0}, "on_each_pair's_order": {"agree": 1, "disagree": 0}}, "PBEsol against r²SCAN": {"on_each_member's_sign": {"agree": 2, "disagree": 0}, "on_each_pair's_order": {"agree": 1, "disagree": 0}, "mean_difference": 0.345, "mean_absolute_difference_as_percent_of_the_mean_size": 12.6, "mean_absolute_difference_in_changes_between_members_as_percent_of_their_mean_size": 12.5}, "RPBE against r²SCAN": {"on_each_member's_sign": {"agree": 2, "disagree": 0}, "on_each_pair's_order": {"agree": 1, "disagree": 0}, "mean_difference": 0.395, "mean_absolute_difference_as_percent_of_the_mean_size": 14.5, "mean_absolute_difference_in_changes_between_members_as_percent_of_their_mean_size": 23.9}}}, {"quantity": "change in the ideal work of separation, in eV for each guest, when the boundary is parted into two free faces, with the guest in its lowest form on or just under either face", "methods_and_checks": ["r²SCAN relaxations, from a learned potential's search, with the other methods as single points on those structures, scaled to their own lattices. They're at 0 K, with one guest in a small periodic cell. In our tests on 14 cases in metals, twice the area moved the lowest segregation energy by 0.04 eV on average (6% of the mean size, and at most 0.20 eV), and the change in the work of separation by 0.05 eV on average (5% of the mean size, and at most 0.39 eV). Harder searches on other potentials found a form over 0.05 eV lower, in the bulk or at the boundary, in none of 40 random cases, and on the faces in 1 of 40. This sort passed its lab check, of the sign of a guest's effect on cohesion in metals. Most of those measurements are loose, and the size of the change is unchecked."], "members": [{"member": "Mo", "note": "Some forms at the boundary were set aside, since their host stayed below the clean cell's energy without the guest. So that cell isn't its own lowest form.", "r²SCAN": -2.03, "PBEsol": -1.82, "RPBE": -2.03}, {"member": "W", "r²SCAN": -2.17, "PBEsol": -1.91, "RPBE": -2.17}], "agreement": {"margin": 0.05, "all methods": {"on_each_member's_sign": {"agree": 2, "disagree": 0}, "on_each_pair's_order": {"agree": 1, "disagree": 0}}, "PBEsol against r²SCAN": {"on_each_member's_sign": {"agree": 2, "disagree": 0}, "on_each_pair's_order": {"agree": 1, "disagree": 0}, "mean_difference": 0.235, "mean_absolute_difference_as_percent_of_the_mean_size": 11.2, "mean_absolute_difference_in_changes_between_members_as_percent_of_their_mean_size": 35.7}, "RPBE against r²SCAN": {"on_each_member's_sign": {"agree": 2, "disagree": 0}, "on_each_pair's_order": {"agree": 1, "disagree": 0}, "mean_difference": 0.0, "mean_absolute_difference_as_percent_of_the_mean_size": 0.0, "mean_absolute_difference_in_changes_between_members_as_percent_of_their_mean_size": 0.0}}}]}